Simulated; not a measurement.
{"material": "P4/mmm K₂PdCl₄(201) on P-4m2 AlInAs₂(100) [zincblende (110)]", "family": "junctions of semiconductors and insulators", "design": {"substrate": "AlInAs2", "film": "K2PdCl4", "fit": 1}, "method": "One abrupt interface between two stoichiometric slabs in vacuum, at 0 K, with the film strained to the substrate. Indices are on the axes of each space group's standard setting. Each crystal was relaxed beforehand in r²SCAN+rVV10 in VASP. The learned potential PET-MAD ranked its faces and endings, and with D3 chose the arrangement, and but for magnetic metals and some other magnets set the film's thinning and inner displacements and each slab's far face, which DFT holds as they are. r²SCAN+rVV10 in our DFT code (PAW, 480 eV, dipole correction) relaxed up to 6 Å on each side of the interface, and the same atoms of each slab alone, for up to three pairs of endings. The values are those of the pair with the highest work of separation less the cost of its two cuts, which is the potential's less what the bare slabs gain in DFT. Band edges are those of the unstrained bulk crystals in HSE06, plus any spin–orbit shift from r²SCAN in VASP, lined up by the atoms' potentials in each slab's middle, and followed to the interface along any field there.", "check_against_measurements": {"summary": "The valence offsets were compared with published measurements on 103 pairs, whatever face was measured, and the conduction offsets on 40, many of them derived from measured gaps. They were 0.91 and 0.93 eV off (root mean square). Half of the valence offsets were within 0.38 eV, but 19 missed by over 1 eV, and the worst by 3.9 eV. Sorted afterwards, those with a face that is said to be made neutral by a partly filled plane, or with a warning of a field, did no better than predicting no change, and those with a gap of over 6 eV were about 1.2 eV off. The work and the dipole are unchecked. About a fifth of the library was added after this comparison: most of its magnets, ordered alloys and semimetals, every crystal of over 24 atoms, and those with Pr, Nd or a noble gas.", "properties": {"valence offset": {"bar": "missed, with a mean error in a change of 0.92 eV, against a bar of 0.35 and 1.76 for predicting no change", "least_change_taken_as_resolved": "0.95 eV"}, "conduction offset": {"bar": "missed, with a mean error in a change of 0.70 eV, against a bar of 0.35 and 1.42 for predicting no change", "least_change_taken_as_resolved": "0.95 eV"}}}, "warnings": ["Under this face, AlInAs₂'s ordered cell has planes with unlike shares of In and Al, where a random alloy's are alike. So its bare levels and the values belong to this ordering and ending, and needn't be the alloy's.", "AlInAs₂ is a small ordered cell, which stands for a crystal whose mixed atoms are usually disordered. Its gap and band edges may differ from a random one's by a few tenths of an eV.", "Nothing tests how far the two crystals would react in time, or whether this interface could be grown. Other faces, endings or oxygen contents can give very different values."], "caution": "Some of these results are doubtful; see the notes after them.", "substrate": {"formula": "AlInAs2", "space_group": "P-4m2", "lattice_lengths_A": [4.14, 4.14, 5.898], "face": "(100)", "cells_in_the_ending": 1, "outer_planes_before_relaxing": "AlAs, InAs at 2.1 Å", "on_the_relaxed_bare_face": "each element's outermost atom lies at a depth of 0.0 Å for As, 0.8 Å for Al and 2.2 Å for In", "hse06_gap_eV": 1.4, "r2scan_rvv10_gap_without_spin_orbit_coupling_eV": 1.22, "spin_orbit_coupling_included": true, "bare_ionisation_energy_eV": 5.44, "bare_electron_affinity_eV": 4.05}, "film": {"formula": "K2PdCl4", "space_group": "P4/mmm", "lattice_lengths_A": [7.004, 7.004, 4.011], "face": "(201)", "cells_in_the_ending": 1, "outer_planes_before_relaxing": "KCl₂, Pd at 1.3 Å, K₂Cl₄ at 2.6 Å (the cut goes through a plane of K₂Cl₄, and leaves it partly filled, with KCl₂)", "on_the_relaxed_bare_face": "each element's outermost atom lies at a depth of 0.0 Å for Cl, 0.0 Å for K and 1.3 Å for Pd", "note": "The lattice lengths are the unstrained crystal's, and the bare levels the strained film's.", "hse06_gap_eV": 3.05, "r2scan_rvv10_gap_without_spin_orbit_coupling_eV": 1.65, "spin_orbit_coupling_included": true, "bare_ionisation_energy_eV": 6.8, "bare_electron_affinity_eV": 3.75}, "fit": "1 cell of K₂PdCl₄(201) on 3 of AlInAs₂(100), with [010] along [011], in 73.3 Å² and 121 atoms; the film is strained by +2.9% and −4.6% in the plane and +1.2% along its normal", "values": {"valence_offset_eV": -2.61, "conduction_offset_eV": -0.96, "work_of_separation_J_per_m2": 0.36, "shortest_distance_across_A": 2.29, "interface_dipole_eV": -1.25, "alignment": "staggered (type II), with the lower conduction edge in K₂PdCl₄ and the higher valence edge in AlInAs₂"}, "standard_errors": {"valence_offset_eV": 0.2, "conduction_offset_eV": 0.2, "interface_dipole_eV": 0.2}, "definitions": {"valence_offset_eV": "The film's valence edge less the substrate's.", "conduction_offset_eV": "The film's conduction edge less the substrate's.", "work_of_separation_J_per_m2": "The energy to part the interface into two relaxed slabs, with the film still strained.", "shortest_distance_across_A": "The shortest distance between an atom of the substrate and one of the film.", "interface_dipole_eV": "How far joining raises the film's levels against the substrate's, from where a common vacuum level puts them.", "standard_errors": "Rough allowances for tied endings, a field in a slab, charge in r²SCAN's bands or a semimetal's gap on the k-mesh. They aren't statistical, and leave out the method's own error."}, "search": ["the learned potential PET-MAD, with D3's dispersion, relaxed 32 placings of 2 pairs of endings, and has a work of separation of 0.49 J/m² for this one", "AlInAs₂ ends, before relaxing and in one cell of its face, in AlAs, InAs at 2.1 Å", "K₂PdCl₄ ends, before relaxing and in one cell of its face, in KCl₂, Pd at 1.3 Å, K₂Cl₄ at 2.6 Å (the cut goes through a plane of K₂Cl₄, and leaves it partly filled, with KCl₂)", "AlInAs₂'s indices are on its ordered cell's axes, and its (100) is the (110) face of its parent zincblende"], "other_endings": ["in the same DFT with AlInAs₂ ending in InAs, AlAs at 2.1 Å, which ranks 0.12 J/m² behind: valence offset −2.48 eV, conduction offset −0.83 eV, dipole −1.01 eV and work of separation 0.24 J/m², with a bare ionisation energy of 5.33 eV for AlInAs₂ and Cl–In nearest across (its joined cell's furthest atom, of Cl, moved 1.63 Å; less sure, for charge in r²SCAN's own bands and a rearranged joined cell)"], "bonding": "shortest distance across 2.29 Å (Cl–Al, the film's atom first); contacts within 1.17 times their covalent radii and 0.7 Å of both atoms' shortest: Cl–Al 2.7 per nm² at 2.29–2.33 Å, K–As 2.7 per nm² at 3.13–3.52 Å, K–Al 1.4 per nm² at 3.73 Å", "structure": {"cell_A": [[4.14, 5.898, 0.0], [-8.28, 5.898, 0.0], [0.0, 0.0, 57.6]], "symbols": "In As Al As In As Al As In As Al As In As Al As In As Al As In As Al As In As Al As In As Al As In As Al As In As Al As In As Al As In As Al As In As Al As In As Al As In As Al As In As Al As In As Al As In As Al As K Cl Cl Pd Cl Cl K K Cl Cl Pd Cl Cl K K Cl Cl Pd Cl Cl K K Cl Cl Pd Cl Cl K K Cl Cl Pd Cl Cl K K Cl Cl Pd Cl Cl K K Cl Cl Pd Cl Cl K", "substrate_atoms": 72, "positions_from_the_learned_potential_A": [[-4.14, 5.46, 7.5], [-2.07, 9.97, 6.84], [-2.07, 8.85, 9.03], [-4.14, 7.5, 9.09], [-4.14, 5.88, 11.19], [-2.07, 10.16, 11.15], [-2.07, 8.85, 13.23], [-4.14, 7.5, 13.23], [-4.14, 5.9, 15.3], [-2.07, 10.2, 15.3], [-2.07, 8.85, 17.37], [-4.14, 7.5, 17.37], [-4.14, 5.9, 19.44], [-2.07, 10.2, 19.44], [-2.07, 8.85, 21.51], [-4.14, 7.5, 21.51], [-4.14, 5.9, 23.58], [-2.07, 10.2, 23.58], [-2.09, 8.83, 25.63], [-4.16, 7.48, 25.65], [-4.19, 5.93, 27.8], [-2.11, 10.21, 27.63], [-2.19, 8.68, 29.55], [-4.11, 7.23, 30.0], [-4.14, 11.36, 7.5], [2.07, 4.08, 6.84], [-6.21, 8.85, 9.03], [0.0, 1.6, 9.09], [-4.14, 11.78, 11.19], [2.07, 4.27, 11.15], [2.07, 2.95, 13.23], [0.0, 1.6, 13.23], [0.0, 0.0, 15.3], [2.07, 4.3, 15.3], [2.07, 2.95, 17.37], [0.0, 1.6, 17.37], [0.0, 0.0, 19.44], [2.07, 4.3, 19.44], [2.07, 2.95, 21.51], [0.0, 1.6, 21.51], [0.0, 0.0, 23.58], [2.07, 4.3, 23.58], [2.07, 2.95, 25.67], [0.0, 1.57, 25.69], [-0.01, 0.04, 27.88], [2.09, 4.26, 27.75], [-6.12, 8.59, 29.68], [-0.06, 1.57, 30.07], [-0.0, 5.46, 7.5], [-2.07, 4.08, 6.84], [-2.07, 2.95, 9.03], [0.0, 7.5, 9.09], [0.0, 5.88, 11.19], [-2.07, 4.27, 11.15], [-2.07, 2.95, 13.23], [0.0, 7.5, 13.23], [-0.0, 5.9, 15.3], [-2.07, 4.3, 15.3], [-2.07, 2.95, 17.37], [0.0, 7.5, 17.37], [-0.0, 5.9, 19.44], [-2.07, 4.3, 19.44], [-2.07, 2.95, 21.51], [0.0, 7.5, 21.51], [-0.0, 5.9, 23.58], [-2.07, 4.3, 23.58], [-2.06, 2.91, 25.6], [-0.0, 7.48, 25.66], [0.04, 5.91, 27.8], [-2.08, 4.38, 27.56], [-2.08, 2.65, 29.23], [-0.03, 7.5, 29.89], [-5.62, 7.5, 50.51], [-2.62, 7.79, 50.76], [-4.87, 4.58, 50.76], [-2.43, 9.66, 49.43], [-6.43, 5.71, 48.14], [-4.21, 8.88, 48.14], [-3.18, 5.77, 48.16], [2.92, 5.85, 47.81], [-0.06, 5.92, 48.02], [-2.26, 2.76, 48.02], [0.05, 7.89, 46.8], [-3.99, 3.95, 45.54], [-1.74, 7.15, 45.53], [-0.88, 4.14, 45.38], [-2.92, 10.01, 45.34], [2.26, 4.27, 45.22], [0.05, 1.1, 45.23], [2.36, 6.25, 44.01], [-1.68, 2.32, 42.78], [0.57, 5.49, 42.75], [1.46, 2.46, 42.67], [-0.6, 8.36, 42.67], [-3.67, 8.5, 42.56], [-5.92, 5.33, 42.59], [-3.57, 10.47, 41.34], [-7.61, 6.55, 40.11], [-5.36, 9.71, 40.08], [-4.47, 6.69, 40.0], [1.75, 6.68, 40.0], [-1.32, 6.82, 39.89], [-3.57, 3.66, 39.92], [-1.22, 8.8, 38.67], [-5.21, 4.84, 37.38], [-2.99, 8.02, 37.33], [-2.08, 4.98, 37.35], [-4.12, 10.9, 37.48], [1.02, 5.14, 37.32], [-1.16, 1.96, 37.29], [1.22, 7.05, 35.99], [-2.66, 3.06, 34.64], [-0.55, 6.23, 34.67], [0.59, 3.05, 34.79], [-1.59, 9.14, 34.71], [3.0, 5.16, 34.54], [-6.46, 6.1, 33.91], [-3.89, 10.74, 32.74], [-2.13, 10.18, 31.25], [2.42, 3.95, 31.61], [1.59, 6.82, 32.48]], "relaxed_positions_A": [[-4.14, 5.46, 7.5], [-2.07, 9.97, 6.84], [-2.07, 8.85, 9.03], [-4.14, 7.5, 9.09], [-4.14, 5.88, 11.19], [-2.07, 10.16, 11.15], [-2.07, 8.85, 13.23], [-4.14, 7.5, 13.23], [-4.14, 5.9, 15.3], [-2.07, 10.2, 15.3], [-2.07, 8.85, 17.37], [-4.14, 7.5, 17.37], [-4.14, 5.9, 19.44], [-2.07, 10.2, 19.44], [-2.07, 8.85, 21.51], [-4.14, 7.5, 21.51], [-4.14, 5.9, 23.58], [-2.07, 10.2, 23.58], [-2.09, 8.83, 25.63], [-4.15, 7.47, 25.67], [-4.18, 5.92, 27.82], [-2.1, 10.22, 27.64], [-2.18, 8.68, 29.55], [-4.1, 7.25, 30.04], [-4.14, 11.36, 7.5], [2.07, 4.08, 6.84], [-6.21, 8.85, 9.03], [0.0, 1.6, 9.09], [-4.14, 11.78, 11.19], [2.07, 4.27, 11.15], [2.07, 2.95, 13.23], [0.0, 1.6, 13.23], [0.0, 0.0, 15.3], [2.07, 4.3, 15.3], [2.07, 2.95, 17.37], [0.0, 1.6, 17.37], [0.0, 0.0, 19.44], [2.07, 4.3, 19.44], [2.07, 2.95, 21.51], [0.0, 1.6, 21.51], [0.0, 0.0, 23.58], [2.07, 4.3, 23.58], [2.07, 2.95, 25.66], [0.0, 1.57, 25.7], [-0.01, 0.05, 27.89], [2.09, 4.28, 27.76], [-6.12, 8.59, 29.67], [-0.04, 1.54, 30.12], [-0.0, 5.46, 7.5], [-2.07, 4.08, 6.84], [-2.07, 2.95, 9.03], [0.0, 7.5, 9.09], [0.0, 5.88, 11.19], [-2.07, 4.27, 11.15], [-2.07, 2.95, 13.23], [0.0, 7.5, 13.23], [0.0, 5.9, 15.3], [-2.07, 4.3, 15.3], [-2.07, 2.95, 17.37], [0.0, 7.5, 17.37], [0.0, 5.9, 19.44], [-2.07, 4.3, 19.44], [-2.07, 2.95, 21.51], [0.0, 7.5, 21.51], [0.0, 5.9, 23.58], [-2.07, 4.3, 23.58], [-2.06, 2.93, 25.61], [0.0, 7.48, 25.67], [0.04, 5.92, 27.82], [-2.07, 4.37, 27.59], [-2.06, 2.62, 29.25], [-0.03, 7.48, 29.93], [-5.59, 7.49, 50.47], [-2.59, 7.78, 50.72], [-4.84, 4.57, 50.72], [-2.41, 9.65, 49.4], [-6.4, 5.7, 48.1], [-4.19, 8.87, 48.1], [-3.15, 5.76, 48.13], [2.95, 5.84, 47.78], [-0.04, 5.91, 47.99], [-2.23, 2.75, 47.99], [0.08, 7.88, 46.76], [-3.96, 3.94, 45.51], [-1.72, 7.14, 45.5], [-0.86, 4.13, 45.35], [-2.89, 10.0, 45.31], [2.29, 4.26, 45.19], [0.07, 1.09, 45.2], [2.39, 6.24, 43.98], [-1.65, 2.31, 42.75], [0.6, 5.48, 42.72], [1.49, 2.45, 42.64], [-0.58, 8.35, 42.64], [-3.64, 8.49, 42.53], [-5.89, 5.32, 42.56], [-3.54, 10.46, 41.31], [-7.59, 6.54, 40.08], [-5.33, 9.7, 40.05], [-4.44, 6.68, 39.97], [1.77, 6.67, 39.97], [-1.29, 6.81, 39.86], [-3.54, 3.65, 39.89], [-1.2, 8.79, 38.63], [-5.2, 4.83, 37.35], [-2.98, 8.02, 37.33], [-2.07, 4.97, 37.28], [-4.11, 10.91, 37.41], [1.02, 5.15, 37.34], [-1.15, 1.97, 37.28], [1.18, 7.08, 36.03], [-2.7, 3.08, 34.68], [-0.56, 6.24, 34.71], [0.57, 3.04, 34.7], [-1.65, 9.12, 34.59], [2.99, 5.02, 34.56], [-6.48, 6.11, 33.92], [-3.9, 10.75, 32.71], [-2.08, 10.18, 31.28], [2.4, 3.95, 31.62], [1.6, 6.79, 32.51]], "largest_force_eV_per_A": 0.033}, "notes_on_the_results": {"warnings": ["K₂PdCl₄'s bare levels, and so the dipole, are those of its partly filled plane, and may be far from a real surface's. So may the line-up, where the crystals hardly bond.", "In r²SCAN's narrower gaps the two crystals' bands overlap, so charge that passes between them may make the offsets too small.", "The joined cell has rearranged, moving an atom of Cl in K₂PdCl₄ by 4.1 Å, and another search could end elsewhere."]}, "run_times": ["structure search with the learned potential PET-MAD and D3 (121 atoms): 353 s on 16 vCPUs (AMD EPYC).", "r²SCAN+rVV10 potentials and edges of a bulk crystal in our DFT code, 2 runs (4 to 7 atoms): 4 to 6 s each on 16 vCPUs (AMD EPYC, Intel Xeon).", "HSE06 band edges of a bulk crystal in our DFT code, 2 runs (4 to 7 atoms): 6 to 7 s each on 16 vCPUs (AMD EPYC).", "r²SCAN+rVV10 relaxation of a slab in our DFT code, 5 runs (49 to 121 atoms): 31 to 560 s each on 16 vCPUs (AMD EPYC).", "r²SCAN+rVV10 single point of a slab in our DFT code, 5 runs (49 to 121 atoms): 28 to 369 s each on 16 vCPUs (AMD EPYC)."]}